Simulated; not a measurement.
{"formula": "FrLuHgS3", "space_group": "Cmcm", "property": "effective masses", "method": {"name": "r²SCAN+rVV10 without spin–orbit coupling or phonons, as the bare bands' conductivity masses, averaged over each edge's carriers at 300 K", "program": "The DFT code and BoltzTraP2 26.3.1", "known_error": "In our tests against HSE06 with spin–orbit coupling, r²SCAN's mean masses were 8% off for the electrons of 12 semiconductors and 13% off for the holes of nine, which were mostly too light."}, "notes": ["A carrier's mass is the harmonic mean over directions.", "The distance to the next band is the least at one k-point, among the states within 0.1 eV of the edge.", "Spin–orbit coupling on its heavy atoms can change the masses markedly.", "The remaining notes are on the crystal's structure and ground state.", "Nearly all the compounds of Fr from which the hull is built are copies of like elements' compounds, so a missing competing phase is likelier than usual.", "The gap in r²SCAN+rVV10 is typically 20 to 30% too narrow, by our tests."], "structure": {"cell": {"a": 4.044, "b": 15.748, "c": 10.547}, "sites": [["Fr", "4c", 0, 0.2641, 0.25], ["Lu", "4a", 0, 0, 0], ["Hg", "4c", 0, 0.5574, 0.25], ["S", "4c", 0, 0.9497, 0.25], ["S", "8f", 0, 0.3856, 0.5339]], "relaxed_in": "r²SCAN+rVV10", "starting_structure": "a guess, made by putting other elements into a structure that a learned potential had relaxed, and scaling its cell"}, "values": {"electron_mass_mₑ": 0.34, "electron_masses_by_direction_mₑ": {"along c": 0.26, "along a": 0.34, "along b": 0.49}, "electron_density_of_states_mass_mₑ": 0.33, "effective_density_of_conduction_states_at_300_K_per_cm3": 4.9e+18, "conduction_bottom_at": "Γ", "distance_to_the_next_conduction_band_eV": 0.82, "hole_mass_mₑ": 0.93, "hole_masses_by_direction_mₑ": {"along a": 0.41, "along c": 1.4, "along b": 17}, "hole_density_of_states_mass_mₑ": 1.6, "effective_density_of_valence_states_at_300_K_per_cm3": 5.3e+19, "valence_top_at": "Γ", "distance_to_the_next_valence_band_eV": 0.04}, "ground_state": {"method": "r²SCAN+rVV10", "program": "dft", "energy_above_hull_meV_per_atom": 19, "magnetic_order": "none"}, "run_times": {"this_property": ["r²SCAN+rVV10 single point with band energies, 6 runs (12 atoms, 48 k-points): from 23 s (bands at 42 k-points) to 74 s (bands at 320 k-points) on 16 vCPUs, summing to 4.0 min.", "BoltzTraP2, band interpolation and Boltzmann transport (12 atoms, 5 bands, 494 irreducible k-points): 10 s on 4 vCPUs (AMD EPYC).", "Together these used 65 vCPU-minutes."]}}